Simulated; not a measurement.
{"property": "nucleation of a metal on a surface: a small cluster, flat against heaped", "metal": "Re", "atoms": 6, "substrate": "Rh(111)", "series": ["Re clusters on Rh(111), by the number of atoms", "Clusters of 6 atoms on Rh(111), by the metal", "Clusters of 6 Re atoms, by the substrate"], "slab": "The slab was cut from the bulk crystal, and its lowest 32 atoms are held. Its cell has 64 atoms.", "method": "Plane-wave PAW DFT, with a dipole correction, a 3×3 k-mesh and 0.15 eV of Gaussian smearing, from which the energies are extrapolated to none. PBEsol (cutoff 420 eV) chose the structures. r²SCAN+rVV10 (450 eV) and RPBE (420 eV) relaxed those again wherever they give a value, with no wider search. Each of these has its own lattice constant. In the DFT code each final energy had a search for lower electronic states with collinear spins, which doesn't try every magnetic order. There is no spin–orbit, zero-point or thermal term, and no vibrations were calculated. The free atom is in each method's lowest state, which needn't be the real atom's.", "search": "The learned potentials PET-MAD-S v1.6.0 and PET-OMat-S v1.0.0 (with D3) relaxed 200 random, grown and altered starts, and any that split or came within 4.3 Å of its periodic image was dropped. PBEsol at 420 eV on a 2×2 k-mesh shifted off Γ began to relax 18 of their low structures, and went on with 7, of which 4 had the full settings. A potential also chose some of the relaxations' steps, but every structure here ends on DFT's own forces (at most 0.06 eV/Å, or 0.08 in the other relaxed methods).", "definitions": "A cluster is heaped if an atom sits on top of others, or stands over 1.2 Å above one and clearly further from the slab, so an upright one counts. Any other is called flat, and can be tilted, puckered or even three-dimensional. Either may be a saddle. One under which a bond of the slab has parted counts apart, as reacted. Reactions, alloying and defects weren't searched for. But for their difference, the energies are of the lower of flat and heaped, and a positive binding is a gain.", "known_errors": "This method missed our own marks against measurements. In r²SCAN+rVV10, dimers' binding on metals had a median error of 47% (0.09 eV; always guessing the measured median gives 34%), too strong in 6 of 14, with the right sign in 10 of 11 changes over 0.1 eV. Lone atoms' binding, nearly all on metals, had a median error of 26% (0.53 eV; always guessing the measured median gives 15%), too strong in 21 of 26, with the right sign in 48 of 62 changes over 0.1 eV. Whether the flat cluster of six is the lower gave the observed wetting in 50 of 59 pairs, and wrongly said 'wets' in 9 and 'does not wet' in 0, while guessing that metals alone are wetted gets 50. No nitride, silica or passivated face was among these. A search of twice the effort from another seed, on 25 random pairs of this sort, ended over 0.1 eV lower for 8 of 129 structures and as much higher for 1 (by at most 1.2 eV, or 11% of that one's binding against free atoms). It found 6 forms that the first hadn't, and missed 3. With a denser mesh (and a metal one layer thicker) or a wider sheet, the binding per atom of 12 clusters of four against free atoms moved by at most 0.09 eV (2%). Heaped less flat moved by at most 0.11 eV (10% of its mean size), but for one case whose new search missed the lowest heap, by 2.0 eV.", "doubts": ["Some of these results are doubtful; see the notes after them."], "energies_eV": {"heaped less flat, for the whole cluster (positive if flat is lower)": {"PBEsol": 0.72, "r²SCAN+rVV10": 0.57, "RPBE": 0.51}, "binding per atom, against lone adatoms": {"PBEsol": 1.24, "r²SCAN+rVV10": 1.27, "RPBE": 1.1}, "binding of the last atom, against a lone adatom": {"PBEsol": 1.68, "r²SCAN+rVV10": 1.72, "RPBE": 1.49}, "energy per atom over the bulk metal": {"PBEsol": 1.45, "r²SCAN+rVV10": 1.49, "RPBE": 1.35}, "binding per atom, against free atoms": {"PBEsol": 7.33, "r²SCAN+rVV10": 6.47, "RPBE": 5.69}, "binding against two clusters, of 4 and 2 atoms": {"PBEsol": 2.52, "r²SCAN+rVV10": 2.52, "RPBE": 2.21}, "binding against two clusters, of 3 and 3 atoms": {"PBEsol": 2.16, "r²SCAN+rVV10": 2.25, "RPBE": 1.92}}, "agreement_on_the_sign": {"heaped less flat, for the whole cluster (positive if flat is lower)": "all 3 methods agree", "binding per atom, against lone adatoms": "all 3 methods agree"}, "structures_in_PBEsol": {"surface_cell_ang": [[10.69, 0.0], [5.35, 9.26]], "flat": {"shape": "planar", "raised_atoms": 0, "distances_between_neighbours_ang": [2.51, 2.51, 2.51, 2.51, 2.51, 2.51, 2.57, 2.57, 2.57], "each_atom's_nearest_in_the_slab_ang": ["Rh 2.54, Rh 2.55, Rh 2.55", "Rh 2.54, Rh 2.55, Rh 2.55", "Rh 2.47, Rh 2.47, Rh 2.61", "Rh 2.47, Rh 2.47, Rh 2.61", "Rh 2.54, Rh 2.55, Rh 2.55", "Rh 2.47, Rh 2.47, Rh 2.61"], "heights_over_the_clean_slab's_highest_atom_but_H_ang": [2.04, 2.04, 2.05, 2.05, 2.04, 2.05], "largest_move_of_a_slab_atom_but_H_ang": 0.13, "bader_charge_e": 1.21, "atoms'_Hirshfeld_moments_muB": [0.0, 0.0, 0.0, 0.0, 0.0, 0.0], "moment_of_the_cell_muB": 0.0, "work_function_eV": 4.49, "binding_within_the_cluster_lifted_off_and_frozen_eV": 22.29, "binding_of_that_frozen_cluster_to_the_slab_eV": 21.71, "distance_to_its_periodic_image_ang": 5.7, "atoms_from_its_middle_ang": ["Re 1.29 -0.74 0.00", "Re -1.29 -0.74 0.00", "Re 0.00 -2.90 0.00", "Re -2.51 1.45 0.00", "Re 0.00 1.49 0.00", "Re 2.51 1.45 0.00"], "nearest_slab_atoms_ang": ["Rh -1.36 2.38 -1.97", "Rh -2.74 -0.01 -1.97", "Rh 1.36 2.38 -1.97", "Rh 1.38 -2.37 -1.97", "Rh 2.74 -0.01 -1.97", "Rh -1.38 -2.37 -1.97", "Rh 0.00 0.00 -2.06", "Rh -4.04 2.33 -1.92", "Rh 0.00 -4.67 -1.92", "Rh 4.04 2.33 -1.92"]}, "heaped": {"shape": "three-dimensional", "raised_atoms": 1, "distances_between_neighbours_ang": [2.4, 2.41, 2.42, 2.43, 2.44, 2.46, 2.48, 2.61, 2.72, 2.73], "each_atom's_nearest_in_the_slab_ang": ["Rh 2.42, Rh 2.72", "Rh 2.51, Rh 2.56, Rh 2.58", "Rh 2.42, Rh 2.70", "Rh 2.51, Rh 2.56, Rh 2.56", "Rh 2.50, Rh 2.54, Rh 2.56", "Rh 3.73"], "heights_over_the_clean_slab's_highest_atom_but_H_ang": [2.14, 2.03, 2.11, 2.03, 2.02, 3.61], "largest_move_of_a_slab_atom_but_H_ang": 0.23, "bader_charge_e": 1.27, "atoms'_Hirshfeld_moments_muB": [0.0, 0.0, 0.0, 0.0, 0.0, 0.0], "moment_of_the_cell_muB": 0.0, "work_function_eV": 4.33, "binding_within_the_cluster_lifted_off_and_frozen_eV": 25.35, "binding_of_that_frozen_cluster_to_the_slab_eV": 17.92, "distance_to_its_periodic_image_ang": 6.7, "atoms_from_its_middle_ang": ["Re -1.59 1.39 -0.19", "Re -1.74 -1.03 -0.29", "Re 0.42 -2.11 -0.22", "Re 1.99 -0.28 -0.29", "Re 0.77 1.88 -0.30", "Re 0.15 0.14 1.29"], "nearest_slab_atoms_ang": ["Rh -1.88 0.45 -2.39", "Rh -0.56 -1.83 -2.41", "Rh 0.79 0.47 -2.37", "Rh -3.24 -1.86 -2.12", "Rh 2.17 2.84 -2.19", "Rh 3.52 0.48 -2.19", "Rh -0.58 2.84 -2.26", "Rh 2.16 -1.90 -2.27", "Rh 0.78 -4.13 -2.09", "Rh -3.21 2.77 -2.11"]}}, "lone_adatom": {"binding_against_the_free_atom_eV": {"PBEsol": 6.09, "r²SCAN+rVV10": 5.2, "RPBE": 4.6}, "in_PBEsol": {"each_atom's_nearest_in_the_slab_ang": ["Rh 2.28, Rh 2.28, Rh 2.28"], "heights_over_the_clean_slab's_highest_atom_but_H_ang": [1.62], "largest_move_of_a_slab_atom_but_H_ang": 0.19, "bader_charge_e": 0.41, "atoms'_Hirshfeld_moments_muB": [0.0], "moment_of_the_cell_muB": 0.0, "work_function_eV": 4.69}}, "free_atom's_unpaired_electrons": {"PBEsol": 5.0, "r²SCAN+rVV10": 5.0, "RPBE": 5.0}, "bulk_metal_cohesive_energy_eV": {"PBEsol": 8.79, "r²SCAN+rVV10": 7.96, "RPBE": 7.04}, "clean_slab_in_PBEsol": {"work_function_eV": 5.29}, "other_runs": "Those of the lone adatom, the clean slab and the other references are in this pair's record of two atoms, and each smaller cluster's in its own.", "notes_on_the_results": {"doubts": ["The program questioned the state or energy of the flat cluster in r²SCAN+rVV10 (lower_energy_magnetic_state) and the heaped cluster in r²SCAN+rVV10 (unconfirmed_state).", "The clean slab is magnetic in r²SCAN+rVV10, which may be an artefact, and the energies there include whatever of that magnetism the metal quenches."]}, "run_times": ["search for a cluster's structures on the learned potential PET-MAD-S v1.6.0 (70 atoms): 480 s on 8 vCPUs (AMD EPYC).", "search for a cluster's structures on the learned potential PET-OMat-S v1.0.0 (70 atoms): 289 s on 8 vCPUs (AMD EPYC).", "PBEsol points of a first look at a cluster (first steps chosen on PET-MAD-S v1.6.0, corrected to them), in the DFT code, 9 runs (70 atoms): 19 to 36 s each on one H100.", "PBEsol points of a first look at a cluster (first steps chosen on PET-OMat-S v1.0.0, corrected to them), in the DFT code, 9 runs (70 atoms): 18 to 46 s each on one H100.", "PBEsol points that relax a cluster (first steps chosen on PET-MAD-S v1.6.0, corrected to them), in the DFT code, 3 runs (70 atoms): 17 to 38 s each on one H100.", "PBEsol points that relax a cluster (first steps chosen on PET-OMat-S v1.0.0, corrected to them), in the DFT code (70 atoms): 28 s on one H100.", "PBEsol points that relax a cluster, with the search for lower states (first steps chosen on PET-MAD-S v1.6.0, corrected to them), in the DFT code, 3 runs (70 atoms): 31 to 41 s each on one H100.", "PBEsol points that relax a cluster, with the search for lower states (first steps chosen on PET-OMat-S v1.0.0, corrected to them), in the DFT code (70 atoms): 31 s on one H100.", "r²SCAN+rVV10 points that relax a cluster, with the search for lower states (first steps chosen on PET-MAD-S v1.6.0, corrected to them), in the DFT code (70 atoms): 79 s on one H100.", "RPBE points that relax a cluster, with the search for lower states (first steps chosen on PET-MAD-S v1.6.0, corrected to them), in the DFT code (70 atoms): 31 s on one H100.", "PBEsol single points of a cluster lifted off its slab, with the search for lower states, in the DFT code, 2 runs (6 atoms): 14 to 15 s each on one H100.", "r²SCAN+rVV10 points that relax a cluster, with the search for lower states (first steps chosen on PET-OMat-S v1.0.0, corrected to them), in the DFT code (70 atoms): 70 s on one H100.", "RPBE points that relax a cluster, with the search for lower states (first steps chosen on PET-OMat-S v1.0.0, corrected to them), in the DFT code (70 atoms): 46 s on one H100."]}